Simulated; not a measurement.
{"material": "amorphous Ge₂₀S₈₀", "family": "chalcogenide glasses", "design": {"Ge": 20, "As": 0, "Sb": 0, "Si": 0, "Ga": 0, "chalcogens": {"S": 100}}, "nominal_atomic_percent": {"Ge": 20, "S": 80.0}, "method": "One small cell of this glass, which a learned potential quenched from the melt. r²SCAN-D3 in the DFT code relaxed the atoms without spin, in a cell whose volume the potential had set, and HSE06 was run on the result. A gap lies between a cell's highest filled and lowest empty levels at Γ. The gap without tail states leaves about four orbitals per hundred atoms out of each band. The formation energy is from the elements' crystals, with no correction. The quench is many orders of magnitude faster than any real melt's, and the glass has no hydrogen or pores, so a deposited film may be denser or lighter. This composition may crystallise or unmix when it is really melted. In tests r²SCAN-D3 lowered the potential's resting cells by 20 to 75 meV/atom, so the potential's structures are approximate.", "check_against_measurements": "None of these values has been checked against measurements.", "atoms_in_the_cell": {"Ge": 16, "S": 64}, "shows_crystalline_order": false, "formation_energy_ev_per_atom": -0.148, "r2scan_gap_ev": 2.067, "r2scan_gap_without_tail_states_ev": 2.544, "hse06_gap_ev": 2.831, "hse06_gap_without_tail_states_ev": 3.309, "relaxation": {"converged": true, "steps": 44, "energy_change_ev": -2.934, "largest_force_left_ev_per_angstrom": 0.044}, "structure_from_the_learned_potential": {"cubic_cell_side_angstrom": 13.32, "positions_angstrom": {"Ge": [[11.239, 1.414, 0.775], [7.952, 10.686, 5.04], [12.485, 6.415, 4.439], [0.557, 0.848, 11.993], [4.408, 2.943, 8.39], [4.577, 10.622, 4.107], [5.033, 6.089, 7.66], [3.859, 7.871, 10.376], [4.197, 2.803, 11.729], [1.909, 8.508, 4.223], [1.426, 12.289, 9.456], [9.524, 3.009, 8.751], [10.083, 11.313, 2.178], [11.218, 4.492, 6.871], [2.254, 10.854, 6.623], [12.597, 8.818, 2.095]], "S": [[11.512, 10.266, 0.796], [6.268, 0.081, 3.766], [6.555, 11.026, 9.74], [4.816, 3.302, 5.107], [8.801, 12.492, 0.733], [11.444, 3.664, 0.825], [8.052, 1.345, 8.428], [6.096, 6.338, 5.672], [4.164, 9.759, 11.607], [0.894, 2.273, 10.28], [9.06, 1.157, 1.226], [6.35, 3.333, 12.161], [8.351, 11.922, 10.173], [7.872, 4.963, 1.135], [3.045, 12.041, 4.913], [2.579, 8.667, 6.347], [8.536, 8.48, 7.472], [12.495, 6.108, 7.749], [6.531, 4.399, 5.147], [9.309, 10.28, 6.787], [7.973, 12.928, 4.823], [9.077, 4.785, 7.449], [6.257, 3.757, 0.87], [1.629, 12.246, 11.659], [12.993, 11.041, 8.796], [9.652, 3.422, 10.965], [5.265, 8.06, 8.662], [12.548, 4.07, 12.455], [7.977, 0.585, 10.363], [0.003, 11.163, 6.764], [5.908, 4.505, 8.955], [11.544, 2.552, 7.913], [1.054, 1.048, 8.645], [2.911, 4.658, 11.383], [8.785, 9.771, 3.178], [11.195, 7.254, 2.834], [2.888, 5.665, 7.08], [12.187, 7.597, 6.339], [4.166, 6.223, 11.912], [3.471, 1.547, 0.155], [12.508, 0.376, 2.341], [4.325, 1.41, 9.99], [0.584, 7.573, 11.058], [11.731, 4.33, 4.713], [6.196, 9.976, 11.52], [1.796, 8.037, 9.481], [7.365, 6.69, 0.116], [0.195, 9.896, 3.832], [5.697, 11.837, 2.582], [11.679, 0.483, 12.127], [3.269, 11.481, 8.507], [11.265, 4.704, 10.98], [2.401, 3.881, 7.942], [1.468, 1.937, 0.431], [1.325, 6.367, 3.875], [9.5, 8.279, 9.31], [5.982, 9.796, 5.642], [8.177, 6.977, 10.316], [0.843, 7.743, 0.86], [0.996, 8.945, 12.539], [3.666, 8.964, 2.915], [8.958, 7.087, 12.23], [11.167, 12.732, 3.572], [5.016, 1.826, 6.53]]}}, "structure_relaxed_by_dft": {"cubic_cell_side_angstrom": 13.32, "positions_angstrom": {"Ge": [[11.373, 1.294, 1.0], [7.641, 11.032, 5.198], [12.469, 6.259, 3.98], [0.625, 0.754, 11.974], [4.227, 3.002, 8.826], [4.298, 10.64, 3.912], [5.175, 6.031, 7.899], [4.06, 7.852, 10.669], [4.386, 3.007, 12.313], [1.757, 8.387, 4.067], [1.471, 12.153, 9.409], [9.853, 2.651, 8.37], [9.839, 11.346, 2.501], [11.456, 4.288, 6.502], [2.025, 10.774, 6.492], [12.489, 8.926, 1.851]], "S": [[11.037, 10.319, 0.928], [5.763, 0.078, 3.7], [7.39, 10.835, 10.358], [4.849, 2.975, 5.371], [8.693, 12.582, 0.976], [11.8, 3.527, 0.897], [8.594, 0.884, 7.8], [6.14, 6.076, 5.871], [4.309, 9.92, 11.597], [0.31, 1.851, 10.028], [9.182, 1.193, 1.46], [6.569, 3.111, 12.704], [7.877, 12.836, 10.761], [8.348, 5.598, 0.678], [2.667, 11.943, 4.716], [2.3, 8.585, 6.219], [8.545, 8.753, 7.234], [12.832, 5.929, 7.152], [6.564, 4.059, 5.541], [8.661, 10.869, 7.19], [7.668, 13.154, 4.462], [9.402, 4.586, 7.319], [6.774, 4.429, 1.024], [1.729, 12.176, 11.612], [12.958, 11.034, 8.777], [9.628, 2.833, 10.6], [5.457, 7.991, 8.925], [12.399, 3.797, 12.262], [7.15, 0.715, 9.273], [13.213, 11.444, 6.773], [5.91, 4.426, 9.229], [11.822, 2.28, 7.368], [1.509, 0.912, 8.639], [3.102, 4.874, 12.348], [8.7, 9.806, 3.647], [11.371, 7.027, 2.212], [3.131, 5.436, 7.181], [11.983, 7.329, 5.898], [4.412, 6.452, 12.428], [3.528, 1.566, 0.525], [12.499, 0.143, 2.606], [4.159, 1.633, 10.567], [0.66, 7.03, 11.101], [11.702, 4.188, 4.275], [6.329, 10.142, 11.964], [2.019, 7.739, 9.73], [7.719, 7.431, 13.007], [0.02, 9.755, 3.718], [5.346, 11.872, 2.376], [11.793, 0.285, 12.402], [3.182, 11.207, 8.345], [10.811, 4.441, 11.146], [2.39, 4.268, 8.704], [1.514, 1.942, 0.388], [1.36, 6.256, 3.606], [9.99, 8.096, 8.545], [5.653, 10.132, 5.631], [9.138, 6.986, 10.004], [0.868, 8.989, 0.395], [13.139, 8.679, 11.952], [3.544, 8.852, 2.815], [9.314, 7.947, 11.924], [11.016, 12.746, 3.825], [4.703, 1.73, 7.027]]}}, "run_times": ["a learned potential's quench at 0.5 K/ps in LAMMPS, 4 melts to a run, 4 runs (400 atoms): 4,743 to 6,612 s each on 4 vCPUs (AMD EPYC, Intel Xeon).", "a learned potential's quench of 6 small cells in LAMMPS (80 atoms): 203 s on 4 vCPUs (Intel Xeon).", "r²SCAN-D3 relaxation, 6 runs (80 atoms): 106 to 481 s each on 16 vCPUs (AMD EPYC, Intel Xeon).", "r²SCAN-D3 single point, 6 runs (80 atoms): 7 to 10 s each on 16 vCPUs (AMD EPYC, Intel Xeon).", "HSE06 single point, 6 runs (80 atoms): 22 to 48 s each on 16 vCPUs (AMD EPYC, Intel Xeon)."]}